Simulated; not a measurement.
{"series": "added HCl (1/3 for each (1×1) cell), on bare (110) faces of the class: oxide", "what_changes": "the material, and with it the slab's cell and thickness", "about": "These values are gathered from the members' own records, and the series may have further members that aren't given here. A pair of members is compared in the methods that have both. The methods disagree on it if two put it in opposite orders, each by more than any stated margin, and it's otherwise too close to tell if one is within that margin. Signs are counted likewise. A percentage is null where the mean size is within the margin. Agreement between methods doesn't show that they're right.", "quantities": [{"quantity": "the mean energy of HCl(g) → HCl(surface, split or whole), in eV", "methods_and_checks": ["r²SCAN+rVV10, on the lowest structures that a search on learned potentials and DFT's relaxations found. A mean or a change counts from the starting surface. RPBE, rev-vdW-DF2 and HSE06 are single points on the r²SCAN+rVV10 structures and lattice, and of those only rev-vdW-DF2 has dispersion. The cell keeps the untreated lattice, so a modified layer can be strained. Energies have no zero-point, thermal or spin–orbit terms, and none is a barrier. These values haven't been checked against measurements."], "members": [{"member": "bare rutile GeO₂(110), at 1.9 per nm²", "note": "The added atoms lie on the surface, and break none of its back bonds. Still whole: 0 of the 2 HCl.", "r²SCAN+rVV10": -1.84, "RPBE": -0.92, "rev-vdW-DF2": -1.57, "HSE06": -1.51}, {"member": "bare rutile SnO₂(110), at 1.6 per nm²", "note": "The added atoms lie on the surface, and break none of its back bonds. Still whole: 0 of the 2 HCl.", "r²SCAN+rVV10": -2.51, "RPBE": -1.56, "rev-vdW-DF2": -2.14, "HSE06": -2.21}, {"member": "bare rutile TiO₂(110), at 1.7 per nm²", "note": "The added atoms lie on the surface, and break none of its back bonds. Still whole: 0 of the 2 HCl.", "r²SCAN+rVV10": -1.49, "RPBE": -0.66, "rev-vdW-DF2": -1.28, "HSE06": -1.18}], "agreement": {"margin": 0.03, "all methods": {"on_each_member's_sign": {"agree": 3, "disagree": 0}, "on_each_pair's_order": {"agree": 3, "disagree": 0}}, "RPBE against r²SCAN+rVV10": {"on_each_member's_sign": {"agree": 3, "disagree": 0}, "on_each_pair's_order": {"agree": 3, "disagree": 0}, "mean_difference": 0.9, "mean_absolute_difference_as_percent_of_the_mean_size": 46.2, "mean_absolute_difference_in_changes_between_members_as_percent_of_their_mean_size": 11.8}, "rev-vdW-DF2 against r²SCAN+rVV10": {"on_each_member's_sign": {"agree": 3, "disagree": 0}, "on_each_pair's_order": {"agree": 3, "disagree": 0}, "mean_difference": 0.283, "mean_absolute_difference_as_percent_of_the_mean_size": 14.6, "mean_absolute_difference_in_changes_between_members_as_percent_of_their_mean_size": 15.7}, "HSE06 against r²SCAN+rVV10": {"on_each_member's_sign": {"agree": 3, "disagree": 0}, "on_each_pair's_order": {"agree": 3, "disagree": 0}, "mean_difference": 0.313, "mean_absolute_difference_as_percent_of_the_mean_size": 16.1, "mean_absolute_difference_in_changes_between_members_as_percent_of_their_mean_size": 2.9}}}, {"quantity": "the rise of the vacuum level over the slab's inside, in eV", "methods_and_checks": ["r²SCAN+rVV10, on the lowest structures that a search on learned potentials and DFT's relaxations found. A mean or a change counts from the starting surface. RPBE, rev-vdW-DF2 and HSE06 are single points on the r²SCAN+rVV10 structures and lattice, and of those only rev-vdW-DF2 has dispersion. The cell keeps the untreated lattice, so a modified layer can be strained. Energies have no zero-point, thermal or spin–orbit terms, and none is a barrier. These values haven't been checked against measurements."], "members": [{"member": "bare rutile GeO₂(110), at 1.9 per nm²", "r²SCAN+rVV10": -0.2, "RPBE": -0.15, "rev-vdW-DF2": -0.2, "HSE06": -0.21}, {"member": "bare rutile SnO₂(110), at 1.6 per nm²", "r²SCAN+rVV10": -0.03, "RPBE": 0.03, "rev-vdW-DF2": -0.02, "HSE06": -0.05}, {"member": "bare rutile TiO₂(110), at 1.7 per nm²", "r²SCAN+rVV10": 0.22, "RPBE": 0.27, "rev-vdW-DF2": 0.19, "HSE06": 0.23}], "agreement": {"margin": 0.03, "all methods": {"on_each_member's_sign": {"agree": 2, "disagree": 0, "too_close_to_tell": 1}, "on_each_pair's_order": {"agree": 3, "disagree": 0}}, "RPBE against r²SCAN+rVV10": {"on_each_member's_sign": {"agree": 2, "disagree": 0, "too_close_to_tell": 1}, "on_each_pair's_order": {"agree": 3, "disagree": 0}, "mean_difference": 0.0533, "mean_absolute_difference_as_percent_of_the_mean_size": 35.6, "mean_absolute_difference_in_changes_between_members_as_percent_of_their_mean_size": 2.4}, "rev-vdW-DF2 against r²SCAN+rVV10": {"on_each_member's_sign": {"agree": 2, "disagree": 0, "too_close_to_tell": 1}, "on_each_pair's_order": {"agree": 3, "disagree": 0}, "mean_difference": -0.00667, "mean_absolute_difference_as_percent_of_the_mean_size": 8.9, "mean_absolute_difference_in_changes_between_members_as_percent_of_their_mean_size": 9.5}, "HSE06 against r²SCAN+rVV10": {"on_each_member's_sign": {"agree": 2, "disagree": 0, "too_close_to_tell": 1}, "on_each_pair's_order": {"agree": 3, "disagree": 0}, "mean_difference": -0.00667, "mean_absolute_difference_as_percent_of_the_mean_size": 8.9, "mean_absolute_difference_in_changes_between_members_as_percent_of_their_mean_size": 7.1}}}]}